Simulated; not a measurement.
{"material": "I4/mcm Ta₂Ni(211) on C2/c Ta₂O₅(110)", "family": "metals on semiconductors and insulators", "design": {"substrate": "Ta2O5", "film": "Ta2Ni", "fit": 1}, "method": "One abrupt interface between two stoichiometric slabs in vacuum, at 0 K, with the film strained to the substrate. Indices are on the axes of each space group's standard setting. Each crystal was relaxed beforehand in r²SCAN+rVV10 in VASP. The learned potential PET-MAD ranked its faces and endings, and with D3 chose the arrangement, and but for magnetic metals and some other magnets set the film's thinning and inner displacements and each slab's far face, which DFT holds as they are. r²SCAN+rVV10 in our DFT code (PAW, 480 eV, dipole correction) relaxed up to 6 Å on each side of the interface, and the same atoms of each slab alone, for up to three pairs of endings. The values are those of the pair with the highest work of separation less the cost of its two cuts, which is the potential's less what the bare slabs gain in DFT. Band edges are those of the unstrained bulk crystals in HSE06, plus any spin–orbit shift from r²SCAN in VASP, lined up by the atoms' potentials in each slab's middle, and followed to the interface along any field there.", "check_against_measurements": {"summary": "The barriers were compared with published measurements on 249 pairs, whatever face was measured and with a pair's two barriers related by its measured gap, and were 0.45 eV off for electrons and 0.53 for holes (root mean square), with the largest misses on wide gaps. Their differences between two substrates under one metal beat predicting none, though for electrons only narrowly without the gaps of over 5 eV, but those between two metals on one substrate didn't: they were 0.44 eV off against 0.38, though 70% of those measured at 0.2 eV or more had the right sign. The works were compared with those of 62 pairs, mostly from liquid drops on ceramics or glass and then raised by 28% (the median by which the solid metals' calculated surface energies exceed their liquids' measured surface tensions), and were 0.76 J/m² too high on average, most of all on nitrides, SiC and diamond, and their differences were worse than predicting none (1.04 against 0.54 J/m²). The dipole is unchecked. Where two metals' barriers were calculated to differ by 0.65 eV or more, the measured difference was typically a third of that, so a ranking of metals is the calculation's, and may not hold in real contacts. The 25 electron barriers that were calculated at 0.6 eV or less, with 1.5 eV or more for holes, were 0.5 eV too low on average. About a fifth of the library was added after this comparison: most of its magnets, ordered alloys and semimetals, every crystal of over 24 atoms, and those with Pr, Nd or a noble gas. Eleven electron barriers with those metals, seven of them Cr's, were then 0.77 eV off, or 0.43 without Cr on BN, which was 2.2 eV too low. Three more were stopped unfinished.", "properties": {"electron barrier": {"bar": "missed, with an error in a change of substrate of 0.63 eV, against a bar of 0.40 and 1.31 for predicting no change", "least_change_taken_as_resolved": "0.65 eV"}, "hole barrier": {"bar": "missed, with an error in a change of substrate of 0.80 eV, against a bar of 0.40 and 1.71 for predicting no change", "least_change_taken_as_resolved": "0.8 eV"}}, "failed": {"a barrier's change between two metals on one substrate": "an error of 0.44 eV, against a bar of 0.40 and 0.38 for predicting no change", "work of separation": "an error in a change of 1.04 J/m², against a bar of 0.45 and 0.54 for predicting no change"}}, "known_limit": "Against measurements of liquid metals on crystals with a gap, this method's works of separation did worse than predicting no change. They are those of ideal, clean faces, and can be many times the measured ones, above all on diamond, SiC and nitrides. Our DFT code often warns that a k-mesh, which is shifted off Γ, lacks the crystal's symmetry. For 107 bulk crystals with that warning, the HSE06 gaps were within 0.1 eV of VASP's. Its effect on the slabs is untested.", "warnings": ["This is the B form of Ta₂O₅, which is made under pressure, and not the form of usual films.", "Nothing tests how far the two crystals would react in time, or whether this interface could be grown. Other faces, endings or oxygen contents can give very different values."], "substrate": {"formula": "Ta2O5", "space_group": "C2/c", "lattice_lengths_A": [12.798, 4.838, 5.511], "face": "(110)", "cells_in_the_ending": 1, "outer_planes_before_relaxing": "TaO₂, O₂ at 1.0 Å, TaO at 1.4 Å, TaO at 2.2 Å", "on_the_relaxed_bare_face": "each element's outermost atom lies at a depth of 0.0 Å for O and 0.6 Å for Ta", "hse06_gap_eV": 4.69, "r2scan_rvv10_gap_without_spin_orbit_coupling_eV": 3.68, "spin_orbit_coupling_included": true, "bare_ionisation_energy_eV": 7.62, "bare_electron_affinity_eV": 2.94}, "film": {"formula": "Ta2Ni", "space_group": "I4/mcm", "lattice_lengths_A": [6.167, 6.167, 4.831], "face": "(211)", "cells_in_the_ending": 1, "outer_planes_before_relaxing": "Ta, Ta₂ at 0.4 Å, TaNi at 0.9 Å, TaNi at 2.3 Å", "on_the_relaxed_bare_face": "each element's outermost atom lies at a depth of 0.0 Å for Ta and 0.7 Å for Ni", "note": "The lattice lengths are the unstrained crystal's, and the bare levels the strained film's.", "bare_work_function_eV": 4.29}, "fit": "2 cells of Ta₂Ni(211) on 2 of Ta₂O₅(110), with [01-1] along [1-12], in 73.3 Å² and 172 atoms; the film is strained by −0.5% and −3.9% in the plane and +2.0% along its normal", "values": {"electron_barrier_eV": 0.52, "hole_barrier_eV": 4.17, "work_of_separation_J_per_m2": 2.73, "shortest_distance_across_A": 2.01, "interface_dipole_eV": 0.83}, "standard_errors": {}, "definitions": {"electron_barrier_eV": "The substrate's conduction edge less the Fermi level.", "hole_barrier_eV": "The Fermi level less the substrate's valence edge.", "work_of_separation_J_per_m2": "The energy to part the interface into two relaxed slabs, with the film still strained.", "shortest_distance_across_A": "The shortest distance between an atom of the substrate and one of the film.", "interface_dipole_eV": "How far joining raises the film's levels against the substrate's, from where a common vacuum level puts them."}, "search": ["the learned potential PET-MAD, with D3's dispersion, relaxed 48 placings of 3 pairs of endings, and has a work of separation of 2.81 J/m² for this one", "Ta₂O₅ ends, before relaxing and in one cell of its face, in TaO₂, O₂ at 1.0 Å, TaO at 1.4 Å, TaO at 2.2 Å", "Ta₂Ni ends, before relaxing and in one cell of its face, in Ta, Ta₂ at 0.4 Å, TaNi at 0.9 Å, TaNi at 2.3 Å"], "other_endings": ["in the same DFT with Ta₂Ni ending in TaNi, Ta₂ at 0.6 Å, TaNi at 1.1 Å, TaNi at 2.5 Å, which ranks 0.38 J/m² behind: electron barrier 0.95 eV, hole barrier 3.74 eV, dipole +0.66 eV and work of separation 2.15 J/m², with a bare work function of 4.54 eV for Ta₂Ni and Ni–O nearest across (its joined cell's furthest atom, of O, moved 1.30 Å; less sure, for a rearranged joined cell and the start of a reaction or of mixing)", "in the same DFT with Ta₂Ni ending in Ni, TaNi at 1.3 Å, Ta₂ at 1.8 Å, TaNi at 2.3 Å, which ranks 0.88 J/m² behind: electron barrier 0.92 eV, hole barrier 3.76 eV, dipole +0.42 eV and work of separation 1.88 J/m², with a bare work function of 4.28 eV for Ta₂Ni and Ni–O nearest across (its joined cell's furthest atom, of O, moved 0.54 Å)"], "bonding": "shortest distance across 2.01 Å (Ta–O, the film's atom first); contacts within 1.17 times their covalent radii and 0.7 Å of both atoms' shortest: Ta–O 16.4 per nm² at 2.01–2.50 Å, Ni–Ta 2.7 per nm² at 2.46–3.27 Å", "structure": {"cell_A": [[3.926, 6.655, 0.0], [-7.096, 6.655, 0.0], [0.0, 0.0, 43.2]], "symbols": "O Ta O O O Ta O O Ta O O O Ta O O Ta O O O Ta O O Ta O O O Ta O O Ta O O O Ta O O Ta O O O Ta O O Ta O O O Ta O O Ta O O O Ta O O Ta O O O Ta O O Ta O O O Ta O O Ta O O O Ta O O Ta O O O Ta O O Ta O O O Ta O O Ta O O O Ta O O Ta O O O Ta O O Ta O O O Ta O Ni Ni Ta Ta Ta Ta Ni Ni Ta Ta Ta Ta Ni Ni Ta Ta Ta Ta Ni Ni Ta Ta Ta Ta Ni Ni Ta Ta Ta Ta Ni Ni Ta Ta Ta Ta Ni Ni Ta Ta Ta Ta Ni Ni Ta Ta Ta Ta Ni Ni Ta Ta Ta Ta Ni Ni Ta Ta Ta Ta", "substrate_atoms": 112, "positions_from_the_learned_potential_A": [[1.06, 6.51, 6.65], [-4.95, 8.28, 7.29], [-5.01, 10.1, 6.78], [-0.37, 3.93, 7.7], [0.43, 1.41, 7.8], [1.29, 5.0, 7.89], [-3.76, 8.42, 8.66], [2.85, 5.63, 8.74], [-0.53, 2.69, 9.12], [0.14, 5.96, 9.21], [1.29, 3.52, 9.55], [-3.08, 10.51, 10.28], [-3.01, 12.66, 10.26], [-0.12, 1.19, 10.36], [-4.53, 8.22, 11.28], [-4.9, 10.09, 11.33], [2.3, 5.55, 11.38], [-0.46, 5.79, 12.06], [0.66, 3.41, 12.32], [-4.19, 6.85, 12.54], [-3.68, 10.27, 12.83], [-2.66, 7.56, 13.3], [-0.57, 4.32, 13.58], [-5.41, 7.76, 13.81], [1.22, 5.38, 14.07], [-3.12, 12.29, 14.71], [0.15, 1.09, 14.84], [-0.21, 2.97, 14.89], [-4.55, 9.96, 15.74], [2.19, 5.18, 15.79], [-3.22, 7.29, 15.92], [-5.98, 7.55, 16.57], [0.66, 5.17, 16.83], [-4.19, 8.61, 17.05], [-3.68, 12.02, 17.33], [-2.66, 9.32, 17.8], [-0.57, 6.08, 18.09], [1.68, 2.86, 18.31], [-4.29, 7.14, 18.57], [0.04, 0.74, 19.24], [0.13, 2.88, 19.28], [-0.26, 4.73, 19.41], [2.34, 5.0, 20.32], [-3.36, 6.93, 20.3], [-3.28, 9.04, 20.44], [1.03, 2.63, 21.08], [-4.88, 6.94, 21.3], [-4.37, 10.22, 21.59], [-2.13, 7.18, 21.89], [-2.78, 11.16, 21.95], [-6.09, 7.76, 22.68], [1.96, 4.55, 23.29], [-4.35, 8.9, 23.11], [0.0, 2.64, 23.43], [0.08, 4.58, 23.98], [0.24, 6.66, 23.98], [-4.45, 6.51, 6.65], [0.56, 8.28, 7.29], [-3.42, 3.45, 6.78], [-1.96, 10.58, 7.7], [-1.15, 8.06, 7.8], [-4.22, 5.0, 7.89], [1.75, 8.42, 8.66], [-2.66, 5.63, 8.74], [-2.11, 9.35, 9.12], [-5.38, 5.96, 9.21], [-0.29, 10.18, 9.55], [-1.5, 3.86, 10.28], [-1.42, 6.01, 10.26], [-1.7, 7.84, 10.36], [0.98, 8.22, 11.28], [-3.31, 3.44, 11.33], [-3.21, 5.55, 11.38], [-5.98, 5.79, 12.06], [-0.93, 10.07, 12.32], [1.32, 6.85, 12.54], [-2.1, 3.61, 12.83], [2.85, 7.56, 13.3], [-2.15, 10.97, 13.58], [0.1, 7.76, 13.81], [-4.29, 5.38, 14.07], [-1.53, 5.64, 14.71], [-1.43, 7.75, 14.84], [-1.79, 9.63, 14.89], [-2.96, 3.3, 15.74], [-3.32, 5.18, 15.79], [2.29, 7.29, 15.92], [-0.46, 7.55, 16.57], [-4.85, 5.17, 16.83], [1.32, 8.61, 17.05], [-2.1, 5.37, 17.33], [-1.07, 2.66, 17.8], [-6.08, 6.08, 18.09], [0.1, 9.52, 18.31], [1.22, 7.14, 18.57], [-1.52, 7.42, 19.28], [-1.47, 9.5, 19.28], [-1.81, 11.37, 19.39], [-3.02, 5.04, 20.36], [2.31, 6.87, 20.23], [-1.63, 2.42, 20.45], [-0.66, 9.49, 21.34], [0.63, 6.89, 21.16], [-2.36, 3.77, 21.62], [3.4, 7.08, 21.84], [-0.92, 4.7, 22.24], [-0.44, 7.73, 22.37], [-3.47, 4.74, 23.1], [1.2, 8.96, 22.96], [-1.22, 8.84, 24.02], [-1.36, 10.73, 23.06], [-5.45, 6.03, 23.57], [-1.03, 3.04, 36.55], [-2.53, 6.96, 35.58], [0.92, 9.3, 35.15], [1.54, 6.07, 34.88], [-1.09, 4.9, 34.88], [-3.99, 5.07, 34.49], [-0.52, 7.38, 34.43], [1.41, 7.93, 33.11], [-2.59, 6.96, 32.91], [-2.0, 3.79, 32.56], [-0.65, 9.24, 32.46], [-0.06, 6.06, 32.14], [-4.09, 5.09, 31.89], [-2.12, 5.6, 30.71], [1.32, 7.96, 30.49], [-1.62, 8.09, 30.16], [-0.64, 3.6, 30.04], [-3.59, 3.74, 29.7], [-0.16, 6.08, 29.47], [1.8, 6.58, 28.29], [-2.2, 5.64, 28.04], [-1.63, 2.46, 27.75], [-0.24, 7.93, 27.63], [0.37, 4.69, 27.15], [-3.68, 3.82, 27.05], [-1.65, 4.37, 25.77], [1.64, 6.68, 25.75], [-1.38, 6.97, 25.41], [-3.76, 5.59, 25.07], [0.91, 9.23, 24.96], [-4.58, 6.36, 36.55], [1.02, 3.63, 35.58], [-2.63, 12.63, 35.15], [-2.01, 9.4, 34.88], [-4.64, 8.22, 34.88], [-0.44, 1.74, 34.49], [-4.07, 10.71, 34.43], [-2.14, 11.25, 33.11], [0.96, 3.63, 32.91], [-5.55, 7.12, 32.56], [2.9, 5.91, 32.46], [-3.61, 9.39, 32.14], [-0.54, 1.76, 31.89], [-5.67, 8.93, 30.71], [-2.22, 11.28, 30.49], [1.92, 4.76, 30.15], [-4.18, 6.92, 30.03], [-0.05, 0.39, 29.74], [-3.7, 9.41, 29.49], [-1.74, 9.94, 28.3], [1.33, 2.28, 28.08], [-5.17, 5.76, 27.71], [-3.86, 11.18, 27.57], [-3.24, 8.07, 27.28], [-0.15, 0.38, 27.18], [-5.24, 7.64, 25.89], [-1.83, 9.95, 25.76], [-4.55, 9.93, 24.99], [-0.23, 2.09, 25.35], [-2.84, 12.44, 25.1]], "relaxed_positions_A": [[1.06, 6.51, 6.65], [-4.95, 8.28, 7.29], [-5.01, 10.1, 6.78], [-0.37, 3.93, 7.7], [0.43, 1.41, 7.8], [1.29, 5.0, 7.89], [-3.76, 8.42, 8.66], [2.85, 5.63, 8.74], [-0.53, 2.69, 9.12], [0.14, 5.96, 9.21], [1.29, 3.52, 9.55], [-3.08, 10.51, 10.28], [-3.01, 12.66, 10.26], [-0.12, 1.19, 10.36], [-4.53, 8.22, 11.28], [-4.9, 10.09, 11.33], [2.3, 5.55, 11.38], [-0.46, 5.79, 12.06], [0.66, 3.41, 12.32], [-4.19, 6.85, 12.54], [-3.68, 10.27, 12.83], [-2.66, 7.56, 13.3], [-0.57, 4.32, 13.58], [-5.41, 7.76, 13.81], [1.22, 5.38, 14.07], [-3.12, 12.29, 14.71], [0.15, 1.09, 14.84], [-0.21, 2.97, 14.89], [-4.55, 9.96, 15.74], [2.19, 5.18, 15.79], [-3.22, 7.29, 15.92], [-5.98, 7.55, 16.57], [0.66, 5.17, 16.83], [-4.19, 8.61, 17.05], [-3.68, 12.02, 17.33], [-2.66, 9.32, 17.8], [-0.57, 6.08, 18.09], [1.68, 2.86, 18.31], [-4.29, 7.14, 18.57], [0.05, 0.74, 19.21], [0.15, 2.87, 19.33], [-0.24, 4.73, 19.39], [2.39, 5.02, 20.3], [-3.37, 6.94, 20.32], [-3.28, 9.04, 20.41], [1.06, 2.62, 21.06], [-4.88, 6.91, 21.31], [-4.36, 10.26, 21.58], [-2.14, 7.2, 21.85], [-2.74, 11.09, 22.01], [-6.05, 7.76, 22.74], [1.92, 4.52, 23.22], [-4.39, 8.89, 23.12], [-0.09, 2.62, 23.39], [0.08, 4.58, 24.03], [0.24, 6.68, 24.05], [-4.45, 6.51, 6.65], [0.56, 8.28, 7.29], [-3.42, 3.45, 6.78], [-1.96, 10.58, 7.7], [-1.15, 8.06, 7.8], [-4.22, 5.0, 7.89], [1.75, 8.42, 8.66], [-2.66, 5.63, 8.74], [-2.11, 9.35, 9.12], [-5.38, 5.96, 9.21], [-0.29, 10.18, 9.55], [-1.5, 3.86, 10.28], [-1.42, 6.01, 10.26], [-1.7, 7.84, 10.36], [0.98, 8.22, 11.28], [-3.31, 3.44, 11.33], [-3.21, 5.55, 11.38], [-5.98, 5.79, 12.06], [-0.93, 10.07, 12.32], [1.32, 6.85, 12.54], [-2.1, 3.61, 12.83], [2.85, 7.56, 13.3], [-2.15, 10.97, 13.58], [0.1, 7.76, 13.81], [-4.29, 5.38, 14.07], [-1.53, 5.64, 14.71], [-1.43, 7.75, 14.84], [-1.79, 9.63, 14.89], [-2.96, 3.3, 15.74], [-3.32, 5.18, 15.79], [2.29, 7.29, 15.92], [-0.46, 7.55, 16.57], [-4.85, 5.17, 16.83], [1.32, 8.61, 17.05], [-2.1, 5.37, 17.33], [-1.07, 2.66, 17.8], [-6.08, 6.08, 18.09], [0.1, 9.52, 18.31], [1.22, 7.14, 18.57], [-1.5, 7.42, 19.24], [-1.46, 9.49, 19.33], [-1.81, 11.37, 19.37], [-2.96, 5.05, 20.3], [2.31, 6.9, 20.3], [-1.6, 2.43, 20.47], [-0.68, 9.47, 21.28], [0.67, 6.92, 21.22], [-2.31, 3.84, 21.63], [3.44, 7.06, 21.83], [-0.87, 4.77, 22.22], [-0.49, 7.71, 22.44], [-3.44, 4.92, 22.96], [1.05, 9.08, 22.98], [-1.29, 8.8, 24.04], [-1.24, 10.68, 23.05], [-5.47, 6.0, 23.57], [-0.94, 3.03, 36.63], [-2.43, 6.95, 35.66], [1.02, 9.3, 35.23], [1.64, 6.07, 34.96], [-1.0, 4.89, 34.96], [-3.89, 5.07, 34.57], [-0.42, 7.38, 34.51], [1.51, 7.92, 33.19], [-2.49, 6.95, 32.99], [-1.9, 3.78, 32.64], [-0.55, 9.24, 32.54], [0.04, 6.05, 32.22], [-3.99, 5.09, 31.97], [-2.02, 5.6, 30.79], [1.42, 7.95, 30.56], [-1.53, 8.08, 30.22], [-0.54, 3.61, 30.1], [-3.5, 3.75, 29.78], [-0.06, 6.08, 29.52], [1.89, 6.59, 28.34], [-2.12, 5.63, 28.1], [-1.54, 2.47, 27.79], [-0.17, 7.91, 27.63], [0.45, 4.71, 27.17], [-3.61, 3.82, 27.11], [-1.61, 4.36, 25.8], [1.71, 6.62, 25.74], [-1.41, 7.02, 25.43], [-3.7, 5.54, 25.03], [0.97, 9.2, 25.03], [-4.48, 6.36, 36.63], [1.12, 3.63, 35.66], [-2.53, 12.63, 35.23], [-1.91, 9.4, 34.96], [-4.54, 8.22, 34.96], [-0.35, 1.74, 34.57], [-3.97, 10.71, 34.51], [-2.04, 11.25, 33.19], [1.05, 3.62, 32.99], [-5.45, 7.11, 32.64], [3.0, 5.91, 32.54], [-3.51, 9.38, 32.22], [-0.44, 1.76, 31.97], [-5.57, 8.92, 30.79], [-2.13, 11.28, 30.56], [2.02, 4.77, 30.2], [-4.1, 6.91, 30.08], [0.04, 0.41, 29.79], [-3.61, 9.42, 29.56], [-1.65, 9.94, 28.36], [1.39, 2.31, 28.12], [-5.1, 5.76, 27.74], [-3.77, 11.17, 27.61], [-3.18, 8.09, 27.35], [-0.07, 0.38, 27.19], [-5.11, 7.67, 25.87], [-1.76, 9.96, 25.79], [-4.56, 10.01, 24.99], [-0.18, 2.07, 25.33], [-2.78, 12.42, 25.13]], "largest_force_eV_per_A": 0.057}, "run_times": ["structure search with the learned potential PET-MAD and D3 (172 atoms): 520 s on 16 vCPUs (AMD EPYC).", "r²SCAN+rVV10 potentials and edges of a bulk crystal in our DFT code (14 atoms): 9 s on 16 vCPUs (Intel Xeon).", "HSE06 band edges of a bulk crystal in our DFT code (14 atoms): 10 s on 16 vCPUs (AMD EPYC).", "r²SCAN+rVV10 relaxation of a slab in our DFT code, 7 runs (60 to 172 atoms): 61 to 1,192 s each on 16 vCPUs (AMD EPYC).", "r²SCAN+rVV10 single point of a slab in our DFT code, 7 runs (60 to 172 atoms): 58 to 487 s each on 16 vCPUs (AMD EPYC)."]}